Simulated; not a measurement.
{"material": "amorphous Si₈₅Ti₁₀Sc₅ oxide", "family": "silicate, aluminate and oxynitride glasses", "design": {"Al": 0, "Mg": 0, "Sr": 0, "La": 0, "Y": 0, "Sc": 5, "Ta": 0, "Ti": 10, "nitrogen": 0}, "nominal_atomic_percent": {"Si": 28.57, "Ti": 3.36, "Sc": 1.68, "O": 66.39}, "method": "One small cell of this glass, which a learned potential quenched from the melt. r²SCAN in the DFT code relaxed the atoms without spin, in a cell whose volume the potential had set, and HSE06 was run on the result. A gap lies between a cell's highest filled and lowest empty levels at Γ, so tail and defect states count. The formation energy is from the elements' crystals and O₂ and N₂ molecules, with no correction. The quench is many orders of magnitude faster than any real melt's, and the glass has no hydrogen or pores, so a deposited film may be denser or lighter. This composition may crystallise or unmix when it is really melted.", "check_against_measurements": "None of these values has been checked against measurements.", "atoms_in_the_cell": {"O": 53, "Sc": 2, "Si": 22, "Ti": 3}, "shows_crystalline_order": false, "formation_energy_ev_per_atom": -2.983, "r2scan_gap_ev": 3.753, "hse06_gap_ev": 5.078, "relaxation": {"converged": true, "steps": 7, "energy_change_ev": -0.106, "largest_force_left_ev_per_angstrom": 0.035}, "structure_from_the_learned_potential": {"cubic_cell_side_angstrom": 10.685, "positions_angstrom": {"O": [[2.184, 6.882, 3.142], [10.361, 0.168, 0.728], [4.876, 4.336, 9.242], [3.458, 0.231, 2.794], [7.274, 8.202, 4.19], [1.187, 4.029, 5.154], [4.366, 1.875, 4.695], [6.651, 10.103, 8.354], [8.019, 1.724, 8.415], [7.583, 0.776, 0.113], [5.506, 3.821, 2.804], [9.579, 5.059, 6.151], [8.286, 9.789, 1.95], [7.076, 3.418, 10.32], [7.176, 4.849, 8.111], [5.771, 1.41, 6.782], [4.066, 10.379, 7.779], [5.353, 7.081, 2.779], [6.918, 8.706, 0.117], [4.221, 2.182, 1.258], [2.919, 8.196, 6.902], [0.206, 3.109, 7.424], [0.124, 3.195, 2.941], [0.035, 9.217, 2.753], [2.554, 8.434, 1.131], [1.79, 1.605, 4.293], [2.819, 3.632, 3.038], [7.332, 7.341, 6.625], [0.11, 4.441, 9.701], [8.915, 6.985, 10.072], [0.608, 1.756, 9.595], [3.272, 5.831, 7.872], [6.366, 3.525, 5.286], [1.075, 7.035, 8.675], [5.77, 10.613, 1.689], [4.174, 3.566, 6.796], [3.85, 4.926, 1.112], [2.424, 3.491, 8.798], [3.134, 10.248, 5.307], [7.815, 6.913, 1.848], [9.641, 2.598, 5.213], [9.791, 10.333, 8.792], [6.489, 6.067, 10.413], [3.364, 8.083, 9.452], [5.516, 1.489, 9.365], [9.568, 0.931, 3.156], [7.168, 5.555, 4.027], [3.74, 10.505, 0.121], [1.439, 9.88, 9.789], [5.381, 9.003, 5.91], [8.066, 3.163, 3.197], [0.455, 6.68, 0.884], [7.99, 9.889, 6.124]], "Sc": [[3.729, 6.719, 1.853], [7.689, 5.464, 6.375]], "Si": [[9.758, 10.384, 2.152], [9.494, 2.463, 3.599], [7.109, 10.127, 0.923], [10.493, 3.759, 6.016], [7.072, 1.903, 9.745], [4.087, 3.625, 2.004], [6.986, 8.634, 5.75], [4.302, 0.573, 1.45], [5.437, 0.483, 8.094], [2.633, 7.273, 8.216], [3.902, 9.403, 6.455], [6.779, 3.968, 3.74], [7.544, 7.192, 0.251], [3.196, 0.8, 4.287], [3.681, 4.298, 8.187], [0.828, 3.204, 8.901], [2.785, 9.268, 10.418], [0.182, 0.223, 9.879], [6.421, 4.706, 9.508], [1.515, 3.15, 3.824], [6.892, 7.0, 3.187], [5.134, 2.603, 5.924]], "Ti": [[1.082, 7.811, 2.169], [10.604, 6.259, 9.9], [8.283, 0.0, 7.782]]}}, "structure_relaxed_by_dft": {"cubic_cell_side_angstrom": 10.685, "positions_angstrom": {"O": [[2.11, 6.871, 3.112], [10.361, 0.208, 0.772], [4.859, 4.305, 9.323], [3.511, 0.242, 2.823], [7.284, 8.21, 4.16], [1.156, 3.998, 5.165], [4.326, 1.914, 4.733], [6.702, 10.114, 8.329], [8.007, 1.731, 8.345], [7.618, 0.745, 0.042], [5.483, 3.849, 2.816], [9.569, 5.048, 6.211], [8.285, 9.767, 1.92], [7.105, 3.401, 10.289], [7.1, 4.835, 8.08], [5.79, 1.399, 6.758], [4.113, 10.359, 7.783], [5.355, 7.077, 2.762], [6.914, 8.686, 0.094], [4.236, 2.198, 1.266], [2.98, 8.174, 6.895], [0.206, 3.053, 7.424], [0.105, 3.151, 2.956], [0.033, 9.219, 2.767], [2.547, 8.438, 1.156], [1.773, 1.569, 4.292], [2.797, 3.601, 3.049], [7.358, 7.354, 6.606], [0.116, 4.464, 9.654], [8.912, 6.969, 10.038], [0.599, 1.772, 9.629], [3.308, 5.842, 7.938], [6.364, 3.54, 5.288], [1.087, 7.058, 8.644], [5.785, 10.623, 1.632], [4.226, 3.586, 6.847], [3.81, 4.945, 1.147], [2.423, 3.477, 8.788], [3.161, 10.248, 5.324], [7.831, 6.917, 1.839], [9.604, 2.599, 5.224], [9.76, 10.349, 8.839], [6.502, 6.041, 10.424], [3.35, 8.114, 9.467], [5.539, 1.486, 9.333], [9.498, 0.914, 3.198], [7.165, 5.566, 4.035], [3.693, 10.517, 0.162], [1.401, 9.88, 9.816], [5.425, 9.024, 5.904], [8.048, 3.173, 3.199], [0.49, 6.685, 0.805], [8.023, 9.908, 6.094]], "Sc": [[3.705, 6.73, 1.88], [7.678, 5.475, 6.374]], "Si": [[9.751, 10.378, 2.182], [9.462, 2.455, 3.614], [7.122, 10.117, 0.875], [10.468, 3.745, 6.037], [7.097, 1.897, 9.706], [4.064, 3.634, 2.018], [7.03, 8.646, 5.725], [4.314, 0.587, 1.46], [5.476, 0.481, 8.067], [2.651, 7.287, 8.22], [3.946, 9.399, 6.453], [6.762, 3.984, 3.744], [7.558, 7.174, 0.237], [3.198, 0.806, 4.307], [3.694, 4.295, 8.227], [0.828, 3.2, 8.897], [2.75, 9.279, 10.438], [0.156, 0.242, 9.916], [6.418, 4.69, 9.508], [1.488, 3.118, 3.84], [6.895, 7.0, 3.172], [5.143, 2.62, 5.937]], "Ti": [[1.047, 7.813, 2.13], [10.611, 6.272, 9.85], [8.317, 0.008, 7.757]]}}, "run_times": ["a learned potential's quench at 7 K/ps in LAMMPS, 4 melts to a run, 4 runs (399 to 401 atoms): 4,382 to 4,524 s each on 4 vCPUs (AMD EPYC).", "a learned potential's quench of 6 small cells in LAMMPS (80 atoms): 220 s on 4 vCPUs (AMD EPYC).", "r²SCAN relaxation, 6 runs (80 atoms): 37 to 111 s each on 16 vCPUs (AMD EPYC, Intel Xeon).", "r²SCAN single point, 6 runs (80 atoms): 6 to 10 s each on 16 vCPUs (AMD EPYC, Intel Xeon).", "HSE06 single point, 6 runs (80 atoms): 12 to 37 s each on 16 vCPUs (AMD EPYC, Intel Xeon)."]}